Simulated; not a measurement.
{"material": "amorphous Si₆₃Mg₃₇ oxynitride with 21% N", "family": "silicate, aluminate and oxynitride glasses", "design": {"Al": 0, "Mg": 37, "Sr": 0, "La": 0, "Y": 0, "Sc": 0, "Ta": 0, "Ti": 0, "nitrogen": 21}, "nominal_atomic_percent": {"Si": 25.45, "Mg": 14.95, "O": 47.08, "N": 12.52}, "method": "One small cell of this glass, which a learned potential quenched from the melt. r²SCAN in the DFT code relaxed the atoms without spin, in a cell whose volume the potential had set, and HSE06 was run on the result. A gap lies between a cell's highest filled and lowest empty levels at Γ, so tail and defect states count. The formation energy is from the elements' crystals and O₂ and N₂ molecules, with no correction. The quench is many orders of magnitude faster than any real melt's, and the glass has no hydrogen or pores, so a deposited film may be denser or lighter. This composition may crystallise, unmix or lose nitrogen when it is really melted.", "check_against_measurements": "None of these values has been checked against measurements.", "atoms_in_the_cell": {"Mg": 12, "N": 10, "O": 37, "Si": 20}, "shows_crystalline_order": false, "formation_energy_ev_per_atom": -2.462, "r2scan_gap_ev": 3.106, "hse06_gap_ev": 4.032, "relaxation": {"converged": true, "steps": 8, "energy_change_ev": -0.11, "largest_force_left_ev_per_angstrom": 0.044}, "structure_from_the_learned_potential": {"cubic_cell_side_angstrom": 9.95, "positions_angstrom": {"Mg": [[3.723, 1.87, 7.948], [4.914, 4.251, 0.448], [4.374, 7.298, 1.363], [5.505, 8.823, 9.023], [1.677, 5.177, 9.885], [6.004, 1.832, 5.031], [2.903, 1.399, 4.566], [0.749, 2.071, 9.288], [7.937, 0.387, 8.02], [8.993, 6.154, 9.145], [6.601, 5.979, 6.856], [1.417, 8.366, 2.981]], "N": [[8.486, 9.274, 1.935], [9.89, 3.119, 7.415], [9.868, 6.907, 3.413], [9.926, 5.151, 5.43], [0.542, 7.873, 6.052], [0.789, 5.822, 8.043], [7.756, 7.143, 5.553], [6.73, 3.121, 1.035], [4.782, 4.991, 6.987], [8.691, 4.313, 2.937]], "O": [[5.556, 7.024, 8.289], [3.62, 5.607, 9.511], [5.019, 5.544, 2.125], [2.03, 1.609, 2.825], [1.394, 4.128, 3.151], [5.204, 8.113, 5.019], [8.571, 8.098, 9.766], [0.065, 5.778, 0.854], [7.636, 2.383, 8.556], [7.393, 2.907, 6.075], [2.361, 0.907, 9.024], [8.029, 1.722, 3.116], [7.298, 9.691, 4.457], [1.294, 8.53, 8.471], [6.6, 9.337, 6.956], [6.054, 3.4, 3.552], [6.01, 8.209, 0.93], [3.62, 8.633, 9.856], [9.402, 0.664, 9.508], [2.399, 9.176, 4.788], [4.587, 0.496, 4.188], [4.964, 2.707, 9.128], [1.133, 9.127, 0.939], [6.418, 0.526, 9.494], [3.744, 3.455, 2.068], [7.737, 6.502, 1.709], [2.256, 4.011, 6.533], [9.941, 2.592, 4.757], [9.339, 0.475, 6.47], [1.581, 1.069, 6.075], [7.903, 4.968, 7.942], [3.896, 4.529, 4.455], [4.179, 2.43, 6.032], [3.488, 8.147, 2.878], [3.036, 7.07, 7.255], [0.016, 9.757, 4.063], [1.593, 3.288, 0.603]], "Si": [[9.397, 6.818, 5.076], [4.008, 8.922, 4.215], [0.76, 4.615, 6.849], [4.732, 4.322, 3.103], [6.412, 2.132, 9.67], [2.123, 3.037, 2.142], [8.468, 0.178, 3.413], [1.428, 7.294, 7.416], [8.076, 3.441, 7.415], [3.836, 4.067, 6.023], [7.432, 3.162, 2.539], [9.474, 9.369, 0.534], [0.02, 4.069, 4.067], [0.139, 1.907, 6.194], [2.221, 9.322, 9.557], [6.759, 8.528, 5.544], [4.194, 6.172, 8.031], [7.531, 8.013, 1.23], [9.17, 5.876, 2.257], [0.797, 9.506, 5.556]]}}, "structure_relaxed_by_dft": {"cubic_cell_side_angstrom": 9.95, "positions_angstrom": {"Mg": [[3.743, 1.888, 7.972], [4.932, 4.253, 0.479], [4.382, 7.278, 1.361], [5.493, 8.824, 9.043], [1.701, 5.184, 9.897], [6.034, 1.814, 5.012], [2.898, 1.402, 4.556], [0.723, 2.079, 9.294], [7.899, 0.383, 8.006], [8.977, 6.127, 9.156], [6.583, 5.947, 6.825], [1.43, 8.364, 2.963]], "N": [[8.469, 9.283, 1.919], [9.88, 3.111, 7.425], [9.883, 6.913, 3.418], [9.935, 5.16, 5.433], [0.556, 7.879, 6.056], [0.789, 5.814, 8.053], [7.756, 7.161, 5.576], [6.779, 3.124, 1.023], [4.772, 4.953, 7.045], [8.709, 4.326, 2.936]], "O": [[5.559, 7.042, 8.264], [3.641, 5.653, 9.558], [5.039, 5.548, 2.146], [2.046, 1.6, 2.812], [1.409, 4.131, 3.155], [5.196, 8.102, 4.993], [8.565, 8.099, 9.765], [0.097, 5.801, 0.869], [7.603, 2.372, 8.527], [7.395, 2.944, 6.051], [2.345, 0.905, 8.994], [8.037, 1.729, 3.132], [7.278, 9.681, 4.432], [1.28, 8.498, 8.503], [6.542, 9.371, 6.923], [6.064, 3.408, 3.55], [6.011, 8.193, 0.921], [3.613, 8.639, 9.85], [9.399, 0.645, 9.48], [2.407, 9.194, 4.762], [4.584, 0.507, 4.165], [4.962, 2.708, 9.172], [1.126, 9.143, 0.939], [6.409, 0.52, 9.48], [3.749, 3.462, 2.082], [7.751, 6.495, 1.701], [2.25, 3.986, 6.549], [0.042, 2.602, 4.757], [9.273, 0.503, 6.461], [1.552, 1.04, 6.072], [7.889, 4.96, 7.943], [3.904, 4.52, 4.486], [4.175, 2.411, 6.046], [3.487, 8.152, 2.854], [3.039, 7.067, 7.278], [0.013, 9.762, 4.055], [1.599, 3.29, 0.612]], "Si": [[9.388, 6.827, 5.08], [4.028, 8.929, 4.178], [0.749, 4.606, 6.855], [4.731, 4.324, 3.12], [6.413, 2.124, 9.681], [2.133, 3.03, 2.152], [8.453, 0.177, 3.408], [1.431, 7.286, 7.422], [8.06, 3.44, 7.408], [3.841, 4.048, 6.048], [7.451, 3.174, 2.54], [9.468, 9.363, 0.524], [0.037, 4.08, 4.067], [0.108, 1.896, 6.195], [2.217, 9.326, 9.555], [6.742, 8.528, 5.533], [4.205, 6.174, 8.051], [7.53, 8.009, 1.221], [9.179, 5.892, 2.263], [0.832, 9.498, 5.514]]}}, "run_times": ["a learned potential's quench at 7 K/ps in LAMMPS, 4 melts to a run, 4 runs (401 atoms): 3,602 to 3,686 s each on 4 vCPUs (Intel Xeon).", "a learned potential's quench of 6 small cells in LAMMPS (79 atoms): 233 s on 4 vCPUs (AMD EPYC).", "r²SCAN relaxation, 6 runs (79 to 82 atoms): 17 to 62 s each on 16 vCPUs (AMD EPYC, Intel Xeon).", "r²SCAN single point, 6 runs (79 to 82 atoms): 5 to 8 s each on 16 vCPUs (AMD EPYC).", "HSE06 single point, 6 runs (79 to 82 atoms): 13 to 15 s each on 16 vCPUs (AMD EPYC)."]}